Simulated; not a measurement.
{"series": "N₂ molecules in amorphous InGaZnO₄ (cooled at 270 K/ps)", "what_changes": "the site", "about": "These values are gathered from the members' own records, and the series may have further members that aren't given here. A pair of members is compared in the methods that have both. The methods disagree on it if two put it in opposite orders, each by more than any stated margin, and it's otherwise too close to tell if one is within that margin. Signs are counted likewise. A percentage is null where the mean size is within the margin. Agreement between methods doesn't show that they're right.", "quantities": [{"quantity": "the barrier of the lowest hop found at charge 0 (N₂ moves to another place), in eV", "methods_and_checks": ["Plane-wave PAW DFT in our DFT code, in periodic amorphous cells of about 72 metal atoms that a learned potential quenched and r²SCAN relaxed. r²SCAN found the structures, and the hybrids are single points there. DD-PBE0 has 1/ε∞ of exact exchange, and HISS is a double range-separated hybrid. Each site is an O that was chosen beside its cell's widest void. \"HSE06, relaxed\" is no single point, but has each structure converged again in HSE06. At each charge DFT relaxed starting structures about the site. Where a first round of those gave a form of the wanted sort, with an even number of electrons, a learned potential proposed more. The lowest form of that sort was taken, which needn't be the lowest in the cell. Where hops were searched, it then settled, step by step, into any lower minimum that it reaches with its charge kept, either over less than 0.2 eV or, if that minimum is no hop away, by a way no higher than its lowest hop. The film wasn't annealed about it. Only whole, neutral N₂ was searched. The first starts lay within about 3.5 Å of the chosen O, and were followed wherever they relaxed to. No dispersion correction was added, which would lower a molecule's energy in the film. Its turning and rattling are treated as harmonic vibrations, which is crude in a wide void. A hop moves the defect by over 1.5 Å, or changes which anions are bonded to each other. It keeps its charge all the way, and in r²SCAN has a barrier back of at least 0.15 eV. Ways on which the charge leaves for a band weren't aimed at, and don't count. A hop may only cross the void that it's in, and leaving that can take several times as much, so the lowest doesn't show how mobile it is. It starts beside its cell's widest void, so the barriers to leaving that are probably higher than those between narrower places. A hop's barrier is r²SCAN's highest saddle over the start, with no zero-point energy or correction for images. Where it has several, those within 0.1 eV of that one were tested too, and some lower ones, as where its prefactor is large. Its rate adds the waiting time over any of them that lengthens the wait by a quarter or more in some method. An untested one may still be the slowest. A rate is along that one way, and counts no time in any minimum but the start. A hop's end may fall further. A single hop may be undone, so these aren't the activation energies of diffusion. A hop is a site's lowest of its sort in r²SCAN, even where the defect would sooner ionise. A site has no value where none of that sort was converged, and may have none where its search suggests a lower one, so those that have one needn't be typical. Nor has it one in a method in which the hop is shallow, with a filled level at its start or a counted saddle over the conduction edge or within 0.3 eV of it. Of a site's hops that end with the same sort of bonds among anions, only the lowest counts, and none does where a lower way was left unjoined. At 14 sites of seven such defects in two compositions, r²SCAN's search was repeated with about twice the starts and paths. Two, of F and Cl in an O's place, found lower starts and hadn't ended. Of the others' 14 lowest barriers, eight stayed within 0.05 eV, and six fell, by 3 to 23%, so a lower hop is often missed. Converged again in cells four times as large, in r²SCAN at the lower cutoff, 13 barriers moved by 0.06 eV (root mean square; 4% of their mean), and one of them by about 20%. Another, which moves 26 atoms, didn't converge there. At the same structures, 94 r²SCAN barriers, none of them O₂'s, differed in VASP by 0.05 eV (root mean square; 4% of their mean), and the oxide ion's by 9%. Against the RPA at the same structures, 131 barriers of F, Cl, N₂ and the oxide ion differed by 8% in r²SCAN, 4% in HSE06, 5% in DD-PBE0 and 14% in HISS (root mean squares, over their mean of 1.3 eV). These defects' prefactors weren't tested, and nor was the harmonic approximation. We know of no measured barrier or rate that is surely this defect's, so these values are unchecked."], "members": [{"member": "cell 1, site 74", "r²SCAN": 2.42, "HSE06": 2.46, "DD-PBE0": 2.46, "HISS": 2.5, "HSE06, relaxed": 2.45}, {"member": "cell 2, site 110", "r²SCAN": 1.95, "HSE06": 2.03, "DD-PBE0": 2.04, "HISS": 2.22, "HSE06, relaxed": 2.03}, {"member": "cell 3, site 101", "r²SCAN": 3.47, "HSE06": 3.61, "DD-PBE0": 3.62, "HISS": 3.72, "HSE06, relaxed": 3.58}, {"member": "cell 4, site 151", "r²SCAN": 1.65, "HSE06": 1.74, "DD-PBE0": 1.72, "HISS": 1.73, "HSE06, relaxed": 1.73}, {"member": "cell 5, site 120", "note": "It starts from a lower form than the first search's, into which it settled.", "r²SCAN": 1.97, "HSE06": 2.07, "DD-PBE0": 2.1, "HISS": 2.35, "HSE06, relaxed": 2.06}, {"member": "cell 6, site 97", "note": "It starts from a lower form than the first search's, into which it settled.", "r²SCAN": 1.43, "HSE06": 1.5, "DD-PBE0": 1.52, "HISS": 1.58, "HSE06, relaxed": 1.49}, {"member": "cell 7, site 122", "r²SCAN": 1.06, "HSE06": 1.05, "DD-PBE0": 1.03, "HISS": 1.0, "HSE06, relaxed": 1.04}, {"member": "cell 8, site 150", "r²SCAN": 0.64, "HSE06": 0.59, "DD-PBE0": 0.57, "HISS": 0.51, "HSE06, relaxed": 0.6}], "agreement": {"margin": 0.05, "all methods": {"on_each_member's_sign": {"agree": 8, "disagree": 0}, "on_each_pair's_order": {"agree": 27, "disagree": 0, "too_close_to_tell": 1}}, "HSE06 against r²SCAN": {"on_each_member's_sign": {"agree": 8, "disagree": 0}, "on_each_pair's_order": {"agree": 27, "disagree": 0, "too_close_to_tell": 1}, "mean_difference": 0.0575, "mean_absolute_difference_as_percent_of_the_mean_size": 4.0, "mean_absolute_difference_in_changes_between_members_as_percent_of_their_mean_size": 7.2}, "DD-PBE0 against r²SCAN": {"on_each_member's_sign": {"agree": 8, "disagree": 0}, "on_each_pair's_order": {"agree": 27, "disagree": 0, "too_close_to_tell": 1}, "mean_difference": 0.0588, "mean_absolute_difference_as_percent_of_the_mean_size": 4.6, "mean_absolute_difference_in_changes_between_members_as_percent_of_their_mean_size": 8.8}, "HISS against r²SCAN": {"on_each_member's_sign": {"agree": 8, "disagree": 0}, "on_each_pair's_order": {"agree": 27, "disagree": 0, "too_close_to_tell": 1}, "mean_difference": 0.128, "mean_absolute_difference_as_percent_of_the_mean_size": 9.6, "mean_absolute_difference_in_changes_between_members_as_percent_of_their_mean_size": 20.3}, "HSE06, relaxed against r²SCAN": {"on_each_member's_sign": {"agree": 8, "disagree": 0}, "on_each_pair's_order": {"agree": 27, "disagree": 0, "too_close_to_tell": 1}, "mean_difference": 0.0488, "mean_absolute_difference_as_percent_of_the_mean_size": 3.5, "mean_absolute_difference_in_changes_between_members_as_percent_of_their_mean_size": 6.2}}}, {"quantity": "the formation energy at charge 0, in eV", "methods_and_checks": ["Plane-wave PAW DFT in our DFT code, in periodic amorphous cells of about 72 metal atoms that a learned potential quenched and r²SCAN relaxed. r²SCAN found the structures, and the hybrids are single points there. DD-PBE0 has 1/ε∞ of exact exchange, and HISS is a double range-separated hybrid. Each site is an O that was chosen beside its cell's widest void. \"HSE06, relaxed\" is no single point, but has each structure converged again in HSE06. At each charge DFT relaxed starting structures about the site. Where a first round of those gave a form of the wanted sort, with an even number of electrons, a learned potential proposed more. The lowest form of that sort was taken, which needn't be the lowest in the cell. Where hops were searched, it then settled, step by step, into any lower minimum that it reaches with its charge kept, either over less than 0.2 eV or, if that minimum is no hop away, by a way no higher than its lowest hop. The film wasn't annealed about it. Only whole, neutral N₂ was searched. The first starts lay within about 3.5 Å of the chosen O, and were followed wherever they relaxed to. No dispersion correction was added, which would lower a molecule's energy in the film. Its turning and rattling are treated as harmonic vibrations, which is crude in a wide void. A formation energy counts from the free molecule at rest. A site that has no such form, as one that traps nothing, has no value. At 30 sites of ten such defects in three compositions, r²SCAN's search was repeated with up to twice the starts and other random shakes. Of their 55 forms, 51 kept their energy within 0.05 eV. The other four differed by 0.3 to 0.5 eV (20 to 35% of r²SCAN's mean gap), two each way, so a search can miss a lower form. In cells four times as large, relaxed again in r²SCAN at the lower cutoff and with no new search, 55 formation energies moved by 0.13 eV, and 39 levels by 0.12 (root mean squares; both about 9% of that gap). Those of charged added O, of two holes and of two trapped electrons moved by up to 0.5. At the same structures, 16 r²SCAN levels differed in VASP by 0.04 eV, and 47 formation energies by 0.08 (root mean squares; 3 and 6% of that gap). No energy or level of this defect in an amorphous film was compared with a measurement, so those and their trends with composition are unchecked."], "members": [{"member": "cell 1, site 74", "r²SCAN": 0.47, "HSE06": 0.89, "DD-PBE0": 0.87, "HISS": 0.87, "HSE06, relaxed": 0.89}, {"member": "cell 2, site 110", "r²SCAN": 0.23, "HSE06": 0.6, "DD-PBE0": 0.59, "HISS": 0.53, "HSE06, relaxed": 0.6}, {"member": "cell 3, site 101", "r²SCAN": -0.05, "HSE06": 0.24, "DD-PBE0": 0.22, "HISS": 0.16, "HSE06, relaxed": 0.24}, {"member": "cell 4, site 151", "r²SCAN": 0.36, "HSE06": 0.67, "DD-PBE0": 0.63, "HISS": 0.47, "HSE06, relaxed": 0.67}, {"member": "cell 5, site 120", "note": "A form of it settled lower while its hops were searched.", "r²SCAN": 0.67, "HSE06": 1.11, "DD-PBE0": 1.08, "HISS": 0.99, "HSE06, relaxed": 1.12}, {"member": "cell 6, site 97", "note": "A form of it settled lower while its hops were searched.", "r²SCAN": 0.91, "HSE06": 1.21, "DD-PBE0": 1.14, "HISS": 0.93, "HSE06, relaxed": 1.19}, {"member": "cell 7, site 122", "r²SCAN": 0.77, "HSE06": 1.11, "DD-PBE0": 1.07, "HISS": 0.94, "HSE06, relaxed": 1.11}, {"member": "cell 8, site 150", "r²SCAN": 0.71, "HSE06": 1.13, "DD-PBE0": 1.1, "HISS": 1.06, "HSE06, relaxed": 1.12}], "agreement": {"margin": 0.05, "all methods": {"on_each_member's_sign": {"agree": 7, "disagree": 0, "too_close_to_tell": 1}, "on_each_pair's_order": {"agree": 21, "disagree": 4, "too_close_to_tell": 3}}, "HSE06 against r²SCAN": {"on_each_member's_sign": {"agree": 7, "disagree": 0, "too_close_to_tell": 1}, "on_each_pair's_order": {"agree": 25, "disagree": 0, "too_close_to_tell": 3}, "mean_difference": 0.361, "mean_absolute_difference_as_percent_of_the_mean_size": 69.3, "mean_absolute_difference_in_changes_between_members_as_percent_of_their_mean_size": 18.8}, "DD-PBE0 against r²SCAN": {"on_each_member's_sign": {"agree": 7, "disagree": 0, "too_close_to_tell": 1}, "on_each_pair's_order": {"agree": 23, "disagree": 0, "too_close_to_tell": 5}, "mean_difference": 0.329, "mean_absolute_difference_as_percent_of_the_mean_size": 63.1, "mean_absolute_difference_in_changes_between_members_as_percent_of_their_mean_size": 21.8}, "HISS against r²SCAN": {"on_each_member's_sign": {"agree": 7, "disagree": 0, "too_close_to_tell": 1}, "on_each_pair's_order": {"agree": 21, "disagree": 4, "too_close_to_tell": 3}, "mean_difference": 0.235, "mean_absolute_difference_as_percent_of_the_mean_size": 45.1, "mean_absolute_difference_in_changes_between_members_as_percent_of_their_mean_size": 41.2}, "HSE06, relaxed against r²SCAN": {"on_each_member's_sign": {"agree": 7, "disagree": 0, "too_close_to_tell": 1}, "on_each_pair's_order": {"agree": 25, "disagree": 0, "too_close_to_tell": 3}, "mean_difference": 0.359, "mean_absolute_difference_as_percent_of_the_mean_size": 68.8, "mean_absolute_difference_in_changes_between_members_as_percent_of_their_mean_size": 20.3}}}]}